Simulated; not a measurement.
{"formula": "Ba4Zn3F14", "space_group": "P-62m", "property": "dielectric response", "method": {"name": "r²SCAN perturbation theory, at 0 K", "program": "dft", "known_error": "In our tests against measurements, in r²SCAN, electronic permittivities of main-group and closed-shell compounds were typically 4% too high (65 crystals), and static ones under 20 were 4% off (85, mostly measured at room temperature)."}, "notes": ["The indices and the reflectance, at normal incidence, hold well below the gap and above the vibrations, and the polarisability is by Clausius and Mossotti's relation. A single permittivity is a mean over directions, and the single index and the reflectance follow from the mean electronic permittivity. The principal indices are listed lowest first, and the birefringence is their spread.", "Tensors have x along a and y in the plane of a and b, and a Born tensor is that of the atom at its site's listed position, with a row for each direction of the field. An element's sites are numbered in the structure's order.", "The listed frequencies are harmonic, at Γ and transverse, with each degenerate set given once. Stability away from Γ wasn't calculated.", "The static permittivity is for a cell that keeps its shape, so it leaves out any part from a piezoelectric strain.", "The remaining notes are on the crystal's structure and ground state.", "The gap of a halide in r²SCAN is typically 25 to 35% too narrow, by our tests."], "structure": {"cell": {"a": 7.09, "c": 7.428}, "sites": [["Ba", "2c", "1/3", "2/3", 0], ["Ba", "2e", 0, 0, 0.2431], ["Zn", "3g", 0.4729, 0, 0.5], ["F", "2d", "1/3", "2/3", 0.5], ["F", "3f", 0.73, 0, 0], ["F", "3g", 0.7503, 0, 0.5], ["F", "6i", 0.3947, 0, 0.2477]], "relaxed_in": "r²SCAN", "starting_structure": "a guess, made by putting other elements into another crystal's structure, and relaxing or resizing it with learned potentials"}, "values": {"static_permittivity": 10.9, "electronic_permittivity": 2.41, "ionic_permittivity": 8.47, "refractive_index": 1.55, "principal_refractive_indices": [1.551, 1.553, 1.553], "birefringence": 0.002, "reflectance_below_the_gap": 0.047, "electronic_polarisability_Å3_per_formula_unit": 24.7, "static_permittivity_tensor": [[11.7, 0, 0], [0, 11.7, 0], [0, 0, 9.22]], "electronic_permittivity_tensor": [[2.41, 0, 0], [0, 2.41, 0], [0, 0, 2.41]], "born_charges_e": [{"site": "Ba1", "mean": 2.64, "tensor": [[2.76, 0.03, 0], [-0.03, 2.76, 0], [0, 0, 2.4]]}, {"site": "Ba2", "mean": 2.64, "tensor": [[2.56, 0, 0], [0, 2.56, 0], [0, 0, 2.8]]}, {"site": "Zn", "mean": 2.21, "tensor": [[2.1, 0, 0], [0, 2.34, 0], [0, 0, 2.19]]}, {"site": "F1", "mean": -1.16, "tensor": [[-1.36, -0.03, 0], [0.03, -1.36, 0], [0, 0, -0.77]]}, {"site": "F2", "mean": -1.33, "tensor": [[-1.56, 0, 0], [0, -1.29, 0], [0, 0, -1.15]]}, {"site": "F3", "mean": -1.25, "tensor": [[-1.63, 0, 0], [0, -0.98, 0], [0, 0, -1.15]]}, {"site": "F4", "mean": -1.19, "tensor": [[-1.11, 0, -0.06], [0, -1.02, 0], [-0.03, 0, -1.42]]}], "infrared_active_frequencies_cm-1": [77, 82, 89, 94, 113, 130, 161, 175, 179, 215, 215, 226, 228, 264, 288, 298, 353, 386, 404, 456], "permittivity_that_each_adds": [0.8, 1.7, 0.49, 1.01, 0.7, 0.32, 0.19, 0.12, 1.38, 0.04, 0.19, 0.62, 0.07, 0.29, 0.0, 0.0, 0.32, 0.0, 0.2, 0.03], "other_optical_frequencies_cm-1": [38, 81, 85, 117, 117, 135, 164, 168, 173, 177, 189, 218, 232, 249, 251, 297, 305, 394, 397, 447], "highest_polar_longitudinal_frequency_cm-1": 471}, "ground_state": {"method": "r²SCAN", "program": "dft", "energy_above_hull_meV_per_atom": 16, "magnetic_order": "none"}, "notes_on_the_results": {"notes": ["Of the 8.47 that the ions add to the mean permittivity, 1.70 comes from the vibration at 82 cm⁻¹ (kinetic energy 40% F, 38% Zn and 22% Ba), 1.38 from that at 179 cm⁻¹ (77% F and 15% Zn) and 1.01 from that at 94 cm⁻¹ (35% Ba, 33% Zn and 32% F). The lowest vibration that adds 0.1 or more is at 77 cm⁻¹ (89% Ba and 11% F), and adds 0.80. The polar vibrations' mean frequency, weighted by what each adds and taken over inverse squares, is 108 cm⁻¹.", "The lowest optical vibration's kinetic energy is 64% Ba and 36% F, and the highest one's 98% F."]}, "run_times": {"this_property": ["r²SCAN DFPT Γ-point phonons, permittivity and Born charges with their ground state (21 atoms, 48 k-points, further k-points of its own for the field's response): 54 s on 16 vCPUs (AMD EPYC)."]}}